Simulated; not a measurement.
{"property": "how strain changes a point defect's energies", "host": "diamond", "formula": "C", "defect": "As on a site of C paired with O on a site of C", "symbol": "As_C–O_C", "method": "Plane-wave PAW DFT, in a supercell of 256 sites with one k-point away from Γ, Gaussian smearing of 0.01 eV and no symmetry, at 0 K and without vibrations, dispersion or spin–orbit coupling. Each charge starts from its own lowest site, structure and spin, which a search of many sites, rebonded shapes and random moves had found in r²SCAN and HSE06, without strain and with an older build. Other low shapes or spins were tried again here, and any that came lower was taken. HSE06 relaxed the atoms to 0.005 eV/Å without strain, and to 0.01 at each strain of the series. DD-r²SCAN and r²SCAN each moved the atoms again, without strain. Each method has its own lattice and elastic constants, and its cutoff's middle is 510 eV in HSE06, 570 eV in DD-r²SCAN and 570 eV in r²SCAN. DD-r²SCAN is a dielectric-dependent global hybrid on r²SCAN, whose 17.3% of exact exchange is the inverse of r²SCAN's optical permittivity. G₀W₀ gives only the slope of the host's gap, on r²SCAN's orbitals and lattice and among 6×6×6 k-points. Each relaxed cell was searched for lower electronic states, with an open shell's net spin held. A strained one starts from the unstrained structure and magnetic order, so another form may come lower under strain. Dipoles come from the stress less the perfect supercell's, averaged over the defect's own symmetry. Charged formation energies have Kumagai and Oba's correction, with r²SCAN's static permittivity and its slope in the strain. Their dipoles take the band edge's own slope, in place of the program's estimated offset.", "known_error": "Against measurements, and as a share of their mean size, HSE06 missed the volumes of 12 dopants in Si, Ge, GaAs and diamond by 20% on average, the pressure shifts of 16 levels in Si, Ge, GaAs and InP by 19%, and the traceless dipoles of 6 defects in Si and diamond by 26%, with every clear sign right. Most of those levels' shifts are largely the band's own. No other host was checked, and so no oxide or nitride.", "definitions": "Strain and stress are positive in tension. The conventional cell's a lies along x and its b in the plane of x and y, and tensors are listed as xx, yy, zz, yz, xz and xy. The elastic dipole is minus the formation energy's slope in the strain, with the atoms' chemical potentials fixed. The relaxation volume is that energy's slope in the pressure, where 1 Å³ is 6.24 meV/GPa. It's the crystal's change of volume at a fixed number of sites. An atom's listed neighbours are only its nearest, and may leave out bonds that are over about a tenth longer. A charged defect's values depend on where its electrons go, and have the Fermi level tied to the valence band's top unless they name the conduction band. Where a strain splits either edge, dipoles and slopes take its mean, while the series takes the highest valence state and the lowest conduction one. Under biaxial strain the crystal is a film on the named plane with a free face, and under uniaxial stress a bar along the named direction with free sides, both by linear elasticity. Slopes are for the printed orientation under each equivalent plane or direction. The series takes at each sign the one that lowers the energy most, as if the defect could turn. Each charge is oriented and turned by itself, so the difference of two charges' printed slopes needn't be a level's.", "notes": ["At the charge +2: In the search this pair lay above its separated parts at every Fermi level, so it isn't bound, and would last only while they can't move.", "By the search it can also take the charge -1 and 0, at which it wasn't strained."], "host_crystal": {"space_group": "Fd-3m", "a_b_c_Å": {"HSE06": [3.546, 3.546, 3.546], "DD-r²SCAN": [3.546, 3.546, 3.546], "r²SCAN": [3.56, 3.56, 3.56]}, "volume_per_atom_Å3": {"HSE06": 5.57, "DD-r²SCAN": 5.57, "r²SCAN": 5.64}, "bulk_modulus_GPa": {"HSE06": 470, "DD-r²SCAN": 471, "r²SCAN": 451}, "elastic_constants_in_HSE06_GPa": {"C11": 1138, "C12": 137, "C44": 609}, "band_gap_eV": {"HSE06": 5.33, "DD-r²SCAN": 5.62, "r²SCAN": 4.36}, "gap_under_pressure_meV_per_GPa": {"HSE06": 5.3, "DD-r²SCAN": 5.5, "r²SCAN": 5.2, "G₀W₀": 6.2}, "dipole_to_add_per_unit_charge_for_the_conduction_band_in_HSE06_eV": [2.5, 2.5, 2.5, 0.0, 0.0, 0.0]}, "states": [{"charge": 2, "net_spin_μB": 1, "structure_in_HSE06": {"point_group_within_0.04_Å": "m", "in_words": "One As has 1 O at 1.74 Å and 3 C at 1.76 to 1.77 Å, and lies on a site of C, which in the perfect crystal has 4 neighbours at a mean 1.53 Å. One O has 2 C at 1.49 Å and 1 As at 1.74 Å, and lies 0.36 Å from a site of C, which in the perfect crystal has 4 neighbours at a mean 1.53 Å. The largest moments, in μB, are 0.48 on C and 0.10 on O.", "nearest_atoms_Å": ["As -0.42 0.63 -0.42", "O 0.42 -0.63 0.42", "C -0.50 -1.29 1.38", "C 1.38 -1.29 -0.50", "C 0.61 1.62 -1.43", "C -1.43 1.62 0.61", "C -1.44 -0.41 -1.44", "C 1.49 0.82 1.49"]}, "Bader_charges_and_volumes_in_HSE06": "As +1.92 e and 7.7 Å³; O -1.13 e and 7.2 Å³", "elastic_dipole_eV": {"HSE06": [34.3, 47.0, 34.3, 10.0, -1.4, 10.0], "DD-r²SCAN": [34.9, 47.0, 34.9, 10.3, -1.3, 10.3], "r²SCAN": [34.5, 46.3, 34.5, 9.9, -1.7, 9.9]}, "relaxation_volume_Å3": {"HSE06": 13.1, "DD-r²SCAN": 13.2, "r²SCAN": 13.6}, "relaxation_volume_with_the_Fermi_level_at_the_conduction_band_Å3": {"HSE06": 14.8, "DD-r²SCAN": 15.0, "r²SCAN": 15.3}, "slopes_of_the_formation_energy": {"meV_per_%_of_biaxial_strain": {"(0 0 1), (1 0 0)": {"HSE06": -730, "DD-r²SCAN": -741, "r²SCAN": -734}, "(0 1 0)": {"HSE06": -574, "DD-r²SCAN": -594, "r²SCAN": -589}}, "meV_per_%_of_strain_under_uniaxial_stress": {"[1 1 0], [0 1 1]": {"HSE06": -463, "DD-r²SCAN": -471, "r²SCAN": -462}, "[1 -1 0], [0 1 -1]": {"HSE06": -260, "DD-r²SCAN": -263, "r²SCAN": -262}, "[1 0 -1]": {"HSE06": -298, "DD-r²SCAN": -307, "r²SCAN": -308}, "[1 0 1]": {"HSE06": -270, "DD-r²SCAN": -281, "r²SCAN": -274}}}}, {"charge": 1, "net_spin_μB": 0, "structure_in_HSE06": {"point_group_within_0.04_Å": "m", "in_words": "One As has 1 O at 1.76 Å and 3 C at 1.78 to 1.90 Å, and lies 0.33 Å from a site of C, which in the perfect crystal has 4 neighbours at a mean 1.53 Å. One O has 2 C at 1.41 Å and 1 As at 1.76 Å, and lies 0.63 Å from a site of C, which in the perfect crystal has 4 neighbours at a mean 1.53 Å.", "nearest_atoms_Å": ["As -0.31 0.77 -0.31", "O 0.31 -0.77 0.31", "C -0.59 -1.24 1.28", "C 1.28 -1.24 -0.59", "C 0.50 1.77 -1.53", "C -1.53 1.77 0.50", "C -1.45 -0.23 -1.45"]}, "Bader_charges_and_volumes_in_HSE06": "As +1.85 e and 7.7 Å³; O -1.26 e and 6.8 Å³", "elastic_dipole_eV": {"HSE06": [22.6, 62.2, 22.6, 9.2, -11.2, 9.2], "DD-r²SCAN": [22.8, 63.0, 22.8, 9.6, -11.5, 9.6], "r²SCAN": [22.8, 62.0, 22.8, 9.1, -11.0, 9.1]}, "relaxation_volume_Å3": {"HSE06": 12.2, "DD-r²SCAN": 12.3, "r²SCAN": 12.7}, "relaxation_volume_with_the_Fermi_level_at_the_conduction_band_Å3": {"HSE06": 13.1, "DD-r²SCAN": 13.2, "r²SCAN": 13.6}, "slopes_of_the_formation_energy": {"meV_per_%_of_biaxial_strain": {"(0 0 1), (1 0 0)": {"HSE06": -794, "DD-r²SCAN": -808, "r²SCAN": -799}, "(0 1 0)": {"HSE06": -303, "DD-r²SCAN": -316, "r²SCAN": -323}}, "meV_per_%_of_strain_under_uniaxial_stress": {"[1 1 0], [0 1 1]": {"HSE06": -486, "DD-r²SCAN": -496, "r²SCAN": -486}, "[1 -1 0], [0 1 -1]": {"HSE06": -300, "DD-r²SCAN": -303, "r²SCAN": -302}, "[1 0 -1]": {"HSE06": -264, "DD-r²SCAN": -273, "r²SCAN": -271}, "[1 0 1]": {"HSE06": -37, "DD-r²SCAN": -40, "r²SCAN": -47}}}}], "levels": [{"transition": "(+2/+1)", "notes": ["In r²SCAN it lies outside the gap."], "above_the_valence_band_eV": {"HSE06": 0.34, "DD-r²SCAN": 0.59, "r²SCAN": -0.02}, "growth_of_its_distance_from_the_valence_band_meV_per_GPa": {"HSE06": -6, "DD-r²SCAN": -6, "r²SCAN": -6}, "growth_of_its_distance_from_the_conduction_band_meV_per_GPa": {"HSE06": 11, "DD-r²SCAN": 11, "r²SCAN": 11}}], "agreement_of_the_methods": "Each of the defect's volumes and slopes has 3 methods. Of the 18 that aren't close to zero, they agree on every sign, and their range is a median 3% of the largest size. They agree on the order of the charges' volumes.", "series_in_HSE06": {"hydrostatic_pressure": {"volume_change_%": [-1.5, 0.0, 1.5], "pressure_GPa": [7.27, 0.0, -6.85], "band_gap_eV": [5.366, 5.328, 5.291], "charge_+2": {"change_in_formation_energy_meV": [585, 0, -572], "the_same_at_the_conduction_band_meV": [661, 0, -646], "mean_distance_from_As_to_its_1_nearest_O_Å": [1.731, 1.738, 1.744], "mean_distance_from_O_to_its_2_nearest_C_Å": [1.482, 1.49, 1.499]}, "charge_+1": {"change_in_formation_energy_meV": [544, 0, -532], "the_same_at_the_conduction_band_meV": [582, 0, -569], "mean_distance_from_As_to_its_1_nearest_O_Å": [1.755, 1.763, 1.771], "mean_distance_from_O_to_its_2_nearest_C_Å": [1.402, 1.408, 1.414]}, "(+2/+1)_above_the_valence_band_eV": [0.299, 0.341, 0.381]}, "biaxial_strain_on_(0 0 1)_unless_another_is_named": {"strain_%": [-2.0, -1.0, 0.0, 1.0, 2.0], "stress_GPa": [-26.73, -12.88, 0.0, 11.97, 23.08], "volume_change_per_unit_strain": 1.76, "band_gap_eV": [5.069, 5.2, 5.328, 4.952, 4.591], "rise_of_the_valence_top_beyond_its_mean_slope_meV": [146, 69, 0, 130, 254], "what_spin–orbit_coupling_would_add_to_that_rise_meV": [0, 0, 0, -5, -5], "charge_+2": {"plane": ["(0 1 0)", "(0 1 0)", null, "(0 0 1)", "(0 0 1)"], "change_in_formation_energy_meV": [1405, 704, 0, -470, -947], "the_same_at_the_conduction_band_meV": [887, 448, 0, -1222, -2421], "mean_distance_from_As_to_its_1_nearest_O_Å": [1.733, 1.735, 1.738, 1.748, 1.758], "mean_distance_from_O_to_its_2_nearest_C_Å": [1.456, 1.473, 1.49, 1.497, 1.504]}, "charge_+1": {"plane": ["(0 1 0)", "(0 1 0)", null, "(0 0 1)", "(0 0 1)"], "change_in_formation_energy_meV": [729, 367, 0, -658, -1308], "the_same_at_the_conduction_band_meV": [470, 239, 0, -1034, -2046], "mean_distance_from_As_to_its_1_nearest_O_Å": [1.763, 1.763, 1.763, 1.778, 1.793], "mean_distance_from_O_to_its_2_nearest_C_Å": [1.383, 1.395, 1.408, 1.412, 1.417]}, "(+2/+1)_above_the_valence_band_eV": [-0.335, 0.003, 0.341, 0.152, -0.021], "notes": ["At -2% and +2%, (+2/+1) lies in the valence band, so the charge +2 isn't stable in the gap there, though the supercell holds it."]}, "uniaxial_stress_along_[1 1 0]_unless_another_is_named": {"strain_%": [-1.0, 0.0, 1.0], "stress_GPa": [-12.67, 0.0, 11.93], "volume_change_per_unit_strain": 0.87, "band_gap_eV": [5.247, 5.328, 5.13], "rise_of_the_valence_top_beyond_its_mean_slope_meV": [52, 0, 63], "what_spin–orbit_coupling_would_add_to_that_rise_meV": [-4, 0, -4], "charge_+2": {"direction": ["[1 -1 0]", null, "[1 1 0]"], "change_in_formation_energy_meV": [363, 0, -340], "the_same_at_the_conduction_band_meV": [201, 0, -736], "mean_distance_from_As_to_its_1_nearest_O_Å": [1.73, 1.738, 1.74], "mean_distance_from_O_to_its_2_nearest_C_Å": [1.487, 1.49, 1.494]}, "charge_+1": {"direction": ["[1 0 1]", null, "[1 1 0]"], "change_in_formation_energy_meV": [82, 0, -424], "the_same_at_the_conduction_band_meV": [1, 0, -622], "mean_distance_from_As_to_its_1_nearest_O_Å": [1.764, 1.763, 1.763], "mean_distance_from_O_to_its_2_nearest_C_Å": [1.406, 1.408, 1.411]}, "(+2/+1)_above_the_valence_band_eV": [0.059, 0.341, 0.256]}}, "run_times": ["HSE06 relaxation and search for lower states of the perfect supercell, in the DFT code (256 atoms): 982 s on 8 vCPUs (AMD EPYC).", "HSE06 relaxation and search for lower states, in the DFT code, 2 runs (256 atoms): 26 to 35 s each on one H200.", "HSE06 relaxations and searches for lower states under strain of the perfect supercell, in the DFT code, 5 runs (256 atoms): 34 to 77 s each on one H200.", "HSE06 relaxations and searches for lower states under strain of the perfect supercell, in the DFT code (256 atoms): 67 s on one H100.", "HSE06 relaxations and searches for lower states under strain, in the DFT code, 2 runs (256 atoms): 173 to 178 s each on one H200.", "r²SCAN relaxation and search for lower states of the perfect supercell, in the DFT code (256 atoms): 198 s on 8 vCPUs (AMD EPYC).", "r²SCAN relaxation, in the DFT code, 2 runs (256 atoms): 61 to 78 s each on 8 vCPUs (AMD EPYC).", "DD-r²SCAN relaxation and search for lower states of the perfect supercell, in the DFT code (256 atoms): 31 s on one H200.", "DD-r²SCAN relaxation and search for lower states, in the DFT code, 2 runs (256 atoms): 38 to 46 s each on one H200.", "r²SCAN relaxation and search for lower states, in the DFT code, 2 runs (256 atoms): 182 to 273 s each on 8 vCPUs (AMD EPYC)."]}